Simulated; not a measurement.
{"formula": "AgB3O5", "space_group": "Pna2_1", "property": "elastic stiffness", "method": {"name": "r²SCAN, from the stresses under strains of about 1% with the atoms relaxed, at 0 K", "program": "dft", "known_error": "In our tests of r²SCAN on semiconductors and insulators without moments, the bulk modulus was typically 6% from the measured one (167 crystals), and the shear modulus 4%, mostly too high (57)."}, "notes": ["The constants are the independent ones, in Voigt's notation, with x along a and y in the plane of a and b.", "The first three moduli are a polycrystal's, as Hill's means of Reuss's and Voigt's bounds, and they give the sound speeds and the Debye temperature. The hydrostatic bulk modulus is a single crystal's, in the limit of zero pressure. The minimum conductivity is Cahill's estimate of what vibrations alone would carry in the same solid fully disordered, at high temperature, and isn't the crystal's.", "An elastically stable crystal can still have unstable vibrations.", "The remaining notes are on the crystal's structure and ground state.", "A crystal with this formula and space group has been made, but this one began from another, predicted structure, and needn't have the same arrangement of atoms.", "r²SCAN puts Cu's and Ag's filled d levels too high, so such a compound's gap is typically 0.8 to 1.5 eV too narrow, and can close."], "caution": "Some of these results are doubtful; see the notes after them.", "values": {"bulk_modulus_GPa": 112, "shear_modulus_GPa": 39.5, "young_modulus_GPa": 106, "poisson_ratio": 0.34, "elastically_stable": true, "elastic_constants_GPa": {"C11": 136, "C12": 69.9, "C13": 105, "C22": 249, "C23": 89.7, "C33": 120, "C44": 65.5, "C55": 88.2, "C66": 23.9}, "density_g_per_cm3": 3.97, "hydrostatic_bulk_modulus_GPa": 110, "bulk_modulus_bounds_GPa": [110, 115], "shear_modulus_bounds_GPa": [27.6, 51.5], "universal_anisotropy_index": 4.4, "bulk_over_shear_modulus": 2.84, "young_moduli_along_x_y_z_GPa": [42.9, 180, 32.4], "linear_compressibilities_along_x_y_z_per_TPa": [3.16, 1.54, 4.41], "longitudinal_sound_speed_km_per_s": 6.45, "transverse_sound_speed_km_per_s": 3.16, "mean_sound_speed_km_per_s": 3.55, "debye_temperature_K": 486, "minimum_lattice_thermal_conductivity_W_per_m_K": 1.5}, "structure": {"cell": {"a": 9.129, "b": 7.917, "c": 5.105}, "sites": [["Ag", "4a", 0.0533, 0.0542, 0], ["B", "4a", 0.0143, 0.6437, 0.1378], ["B", "4a", 0.1804, 0.4266, 0.9623], ["B", "4a", 0.1773, 0.7199, 0.7818], ["O", "4a", 0.0783, 0.4909, 0.1567], ["O", "4a", 0.0703, 0.764, 0.965], ["O", "4a", 0.1028, 0.3078, 0.7856], ["O", "4a", 0.1997, 0.8376, 0.5914], ["O", "4a", 0.2428, 0.5662, 0.7997]], "relaxed_in": "r²SCAN", "starting_structure": "a guess, made by putting other elements into another crystal's structure, and relaxing or resizing it with learned potentials"}, "ground_state": {"method": "r²SCAN", "program": "dft", "energy_above_hull_meV_per_atom": 0, "magnetic_order": "none"}, "notes_on_the_results": {"notes": ["The crystal is so anisotropic that its polycrystal's shear modulus, and what follows from that, is only a rough guide."]}, "run_times": {"this_property": ["r²SCAN relaxation in a fixed cell for the elastic constants, 7 runs (36 atoms, 54 k-points): from 14 s (2 steps) to 38 s (6 steps) on 16 vCPUs (AMD EPYC), summing to 3.6 min."]}}